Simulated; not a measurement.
{"formula": "Ag3AsO4", "space_group": "C2/c", "property": "orbital make-up of the electronic states", "method": {"name": "r²SCAN, with Löwdin's projections of the states", "program": "our DFT code", "known_error": "In our tests on 61 crystals, our DFT code and VASP agreed within 0.05 eV on a centre and 1 point on a share nine times in ten, but another choice of orbitals often changes a share by 10 to 60% of itself, and typically moves a centre by 0.1 eV, or by 0.3 for an early metal's d and 0.7 for a metal's p."}, "notes": ["Our DFT code projects the states on free atoms' orbitals, made orthogonal by Löwdin's method, and our own script averages over energy, so counts and shares are approximate.", "A shell's centre is the mean energy of the middle 80% of its filled states, over all its element's atoms, and its marks are the means around their 10% and 90% points. Its count includes its share of the bonds, so a formally empty shell has one too.", "What a shell has below the lowest energy that is counted, as in the 2s bands of N, O and F, is left out, so its count can be short.", "Energies are from the valence-band top, and states are counted down to −12 eV, or −17 for As 4s. A shell may have gaps between its marks, so its centre is a mean and needn't be a level. Weight in a distant band can pull a mark far out, and the centre too.", "The shares of the highest filled and the lowest empty state are means over any states that are degenerate with them. Those within 0.3 eV can differ, since a flatter band nearby can outweigh that state.", "The remaining notes are on the crystal's structure and ground state.", "r²SCAN puts Cu's and Ag's filled d levels too high, so such a compound's gap is typically 0.8 to 1.5 eV too narrow, and can close."], "caution": "Some of these results are doubtful; see the notes after them.", "structure": {"cell": {"a": 10.14, "b": 4.985, "c": 10.296, "beta": 115.47}, "sites": [["Ag", "4a", 0, 0, 0], ["Ag", "8f", 0.2348, 0.4473, 0.0924], ["As", "4e", 0, 0.5202, 0.25], ["O", "8f", 0.0897, 0.3252, 0.3973], ["O", "8f", 0.1214, 0.2841, 0.7195]], "relaxed_in": "r²SCAN", "starting_structure": "a guess, made by putting other elements into another crystal's structure, and relaxing or resizing it with learned potentials"}, "values": {"filled_shells": {"Ag 4d": {"electrons_per_atom": 9.8, "centre_eV": -2.56, "lower_mark_eV": -4.3, "upper_mark_eV": -1.1}, "As 4s": {"electrons_per_atom": 0.5, "centre_eV": -9.82, "lower_mark_eV": -10.0, "upper_mark_eV": -7.9}, "As 4p": {"electrons_per_atom": 1.2, "centre_eV": -6.22, "lower_mark_eV": -6.8, "upper_mark_eV": -2.9}, "O 2p": {"electrons_per_atom": 5.0, "centre_eV": -4.14, "lower_mark_eV": -7.1, "upper_mark_eV": -1.3}}, "shares_within_0.3_eV_of_the_valence_band_top_percent": {"Ag 4d": 55, "O 2p": 41, "the rest": 4}, "shares_within_0.3_eV_of_the_conduction_band_bottom_percent": {"Ag 4d": 22, "O 2p": 15, "As 4s": 4, "As 4p": 1, "the rest": 58}, "shares_of_the_highest_filled_state_percent": {"Ag 4d": 52, "O 2p": 45, "the rest": 3}, "shares_of_the_lowest_empty_state_percent": {"Ag 4d": 27, "O 2p": 14, "As 4s": 4, "As 4p": 1, "the rest": 54}}, "ground_state": {"method": "r²SCAN", "program": "our DFT code", "energy_above_hull_meV_per_atom": 0, "magnetic_order": "none"}, "notes_on_the_results": {"notes": ["The rest of the states lies in shells that aren't named, such as most elements' outer s, or in no orbital, as between the atoms. At the conduction-band bottom it is so large that the named shells are a poor description. Most metals' empty p shells aren't projected on, so their neighbours' counts and shares take in part of that weight."]}, "run_times": {"this_property": ["Our DFT code, r²SCAN single point with density of states (16 atoms, 7×7×7 k-mesh, 13×13×13 k-mesh for the density of states): 45 s on 16 vCPUs (AMD EPYC)."]}}